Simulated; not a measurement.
{"material": "I4/m Zr₅Te₄(110) on Fm-3m SrSe(100)", "family": "metals on semiconductors and insulators", "design": {"substrate": "SrSe", "film": "Zr5Te4", "fit": 1}, "method": "One abrupt interface between two stoichiometric slabs in vacuum, at 0 K, with the film strained to the substrate. Indices are on the axes of each space group's standard setting. Each crystal was relaxed beforehand in r²SCAN+rVV10 in VASP. The learned potential PET-MAD ranked its faces and endings, and with D3 chose the arrangement, and but for magnetic metals and some other magnets set the film's thinning and inner displacements and each slab's far face, which DFT holds as they are. r²SCAN+rVV10 in our DFT code (PAW, 480 eV, dipole correction) relaxed up to 6 Å on each side of the interface, and the same atoms of each slab alone, for up to three pairs of endings. The values are those of the pair with the highest work of separation less the cost of its two cuts, which is the potential's less what the bare slabs gain in DFT. Band edges are those of the unstrained bulk crystals in HSE06, plus any spin–orbit shift from r²SCAN in VASP, lined up by the atoms' potentials in each slab's middle, and followed to the interface along any field there.", "check_against_measurements": {"summary": "The barriers were compared with published measurements on 249 pairs, whatever face was measured and with a pair's two barriers related by its measured gap, and were 0.45 eV off for electrons and 0.53 for holes (root mean square), with the largest misses on wide gaps. Their differences between two substrates under one metal beat predicting none, though for electrons only narrowly without the gaps of over 5 eV, but those between two metals on one substrate didn't: they were 0.44 eV off against 0.38, though 70% of those measured at 0.2 eV or more had the right sign. The works were compared with those of 62 pairs, mostly from liquid drops on ceramics or glass and then raised by 28% (the median by which the solid metals' calculated surface energies exceed their liquids' measured surface tensions), and were 0.76 J/m² too high on average, most of all on nitrides, SiC and diamond, and their differences were worse than predicting none (1.04 against 0.54 J/m²). The dipole is unchecked. Where two metals' barriers were calculated to differ by 0.65 eV or more, the measured difference was typically a third of that, so a ranking of metals is the calculation's, and may not hold in real contacts. The 25 electron barriers that were calculated at 0.6 eV or less, with 1.5 eV or more for holes, were 0.5 eV too low on average. About a fifth of the library was added after this comparison: most of its magnets, ordered alloys and semimetals, every crystal of over 24 atoms, and those with Pr, Nd or a noble gas. Eleven electron barriers with those metals, seven of them Cr's, were then 0.77 eV off, or 0.43 without Cr on BN, which was 2.2 eV too low. Three more were stopped unfinished.", "properties": {"electron barrier": {"bar": "missed, with an error in a change of substrate of 0.63 eV, against a bar of 0.40 and 1.31 for predicting no change", "least_change_taken_as_resolved": "0.65 eV"}, "hole barrier": {"bar": "missed, with an error in a change of substrate of 0.80 eV, against a bar of 0.40 and 1.71 for predicting no change", "least_change_taken_as_resolved": "0.8 eV"}}, "failed": {"a barrier's change between two metals on one substrate": "an error of 0.44 eV, against a bar of 0.40 and 0.38 for predicting no change", "work of separation": "an error in a change of 1.04 J/m², against a bar of 0.45 and 0.54 for predicting no change"}}, "known_limit": "Against measurements of liquid metals on crystals with a gap, this method's works of separation did worse than predicting no change. They are those of ideal, clean faces, and can be many times the measured ones, above all on diamond, SiC and nitrides. Our DFT code often warns that a k-mesh, which is shifted off Γ, lacks the crystal's symmetry. For 107 bulk crystals with that warning, the HSE06 gaps were within 0.1 eV of VASP's. Its effect on the slabs is untested.", "warnings": ["Nothing tests whether the two crystals would react, or whether this interface could be grown. Other faces, endings or oxygen contents can give very different values."], "substrate": {"formula": "SrSe", "space_group": "Fm-3m", "lattice_lengths_A": [6.251, 6.251, 6.251], "face": "(100)", "cells_in_the_ending": 1, "outer_planes_before_relaxing": "SrSe, SrSe at 3.1 Å", "hse06_gap_eV": 2.94, "r2scan_rvv10_gap_without_spin_orbit_coupling_eV": 2.6, "spin_orbit_coupling_included": true, "bare_ionisation_energy_eV": 4.91, "bare_electron_affinity_eV": 1.97}, "film": {"formula": "Zr5Te4", "space_group": "I4/m", "lattice_lengths_A": [10.804, 10.804, 3.87], "face": "(110)", "cells_in_the_ending": 1, "outer_planes_before_relaxing": "ZrTe, Te at 0.8 Å, Zr at 2.1 Å, Zr at 2.5 Å", "note": "The lattice lengths are the unstrained crystal's, and the bare levels the strained film's.", "bare_work_function_eV": 3.7}, "fit": "5 cells of Zr₅Te₄(110) on 8 of SrSe(100), with [1-13] along [01-3], in 156.3 Å² and 186 atoms; the film is strained by +3.5% and +2.2% in the plane and −2.0% along its normal", "values": {"electron_barrier_eV": 1.01, "hole_barrier_eV": 1.92, "work_of_separation_J_per_m2": 0.48, "shortest_distance_across_A": 3.06, "interface_dipole_eV": 0.71}, "standard_errors": {}, "definitions": {"electron_barrier_eV": "The substrate's conduction edge less the Fermi level.", "hole_barrier_eV": "The Fermi level less the substrate's valence edge.", "work_of_separation_J_per_m2": "The energy to part the interface into two relaxed slabs, with the film still strained.", "shortest_distance_across_A": "The shortest distance between an atom of the substrate and one of the film.", "interface_dipole_eV": "How far joining raises the film's levels against the substrate's, from where a common vacuum level puts them."}, "search": ["the learned potential PET-MAD, with D3's dispersion, relaxed 32 placings, and has a work of separation of 0.51 J/m² for this one", "SrSe ends, before relaxing and in one cell of its face, in SrSe, SrSe at 3.1 Å", "Zr₅Te₄ ends, before relaxing and in one cell of its face, in ZrTe, Te at 0.8 Å, Zr at 2.1 Å, Zr at 2.5 Å"], "other_endings": [], "bonding": "shortest distance across 3.06 Å (Zr–Se, the film's atom first); contacts within 1.17 times their covalent radii and 0.7 Å of both atoms' shortest: Zr–Se 2.6 per nm² at 3.06–3.17 Å, Te–Sr 5.1 per nm² at 3.22–3.86 Å, Zr–Sr 0.6 per nm² at 3.63 Å", "structure": {"cell_A": [[4.42, 8.84, 0.0], [-13.261, 8.84, 0.0], [0.0, 0.0, 44.8]], "symbols": "Sr Se Sr Se Sr Se Sr Se Sr Se Sr Se Sr Se Sr Se Sr Se Sr Se Sr Se Sr Se Sr Se Sr Se Sr Se Sr Se Sr Se Sr Se Sr Se Sr Se Sr Se Sr Se Sr Se Sr Se Sr Se Sr Se Sr Se Sr Se Sr Se Sr Se Sr Se Sr Se Sr Se Sr Se Sr Se Sr Se Sr Se Sr Se Sr Se Sr Se Sr Se Sr Se Sr Se Sr Se Sr Se Sr Se Sr Se Sr Se Te Zr Te Zr Zr Zr Te Zr Te Te Zr Te Zr Zr Zr Te Zr Te Te Zr Te Zr Zr Zr Te Zr Te Te Zr Te Zr Zr Zr Te Zr Te Te Zr Te Zr Zr Zr Te Zr Te Te Zr Te Zr Zr Zr Te Zr Te Te Zr Te Zr Zr Zr Te Zr Te Te Zr Te Zr Zr Zr Te Zr Te Te Zr Te Zr Zr Zr Te Zr Te Te Zr Te Zr Zr Zr Te Zr Te", "substrate_atoms": 96, "positions_from_the_learned_potential_A": [[-6.63, 11.05, 6.94], [-8.84, 8.84, 6.86], [-8.84, 8.85, 9.98], [-6.63, 11.05, 10.01], [-6.63, 11.05, 13.12], [-8.84, 8.84, 13.12], [-8.84, 8.84, 16.24], [-6.63, 11.05, 16.24], [-6.62, 11.02, 19.42], [-8.82, 8.82, 19.39], [-8.97, 8.77, 22.46], [-6.71, 10.86, 22.83], [-6.63, 15.47, 6.94], [-8.84, 13.27, 6.86], [-8.84, 13.27, 9.98], [-6.63, 15.47, 10.01], [-6.63, 15.47, 13.12], [-8.84, 13.26, 13.12], [-8.84, 13.26, 16.24], [-6.63, 15.47, 16.24], [-6.62, 15.46, 19.38], [-8.84, 13.26, 19.36], [-8.88, 13.26, 22.37], [-6.66, 15.4, 22.46], [-2.21, 6.63, 6.94], [-4.42, 4.42, 6.86], [-4.42, 4.43, 9.98], [-2.21, 6.63, 10.01], [-2.21, 6.63, 13.12], [-4.42, 4.42, 13.12], [-4.42, 4.42, 16.24], [-2.21, 6.63, 16.24], [-2.22, 6.63, 19.34], [-4.41, 4.4, 19.32], [-4.42, 4.38, 22.36], [-2.2, 6.61, 22.39], [-2.21, 11.05, 6.94], [-4.42, 8.84, 6.86], [-4.42, 8.85, 9.98], [-2.21, 11.05, 10.01], [-2.21, 11.05, 13.12], [-4.42, 8.84, 13.12], [-4.42, 8.84, 16.24], [-2.21, 11.05, 16.24], [-2.25, 11.05, 19.28], [-4.46, 8.82, 19.37], [-4.33, 8.8, 22.49], [-2.26, 11.0, 22.23], [-6.63, 6.63, 6.94], [-4.42, 13.27, 6.86], [-4.42, 13.27, 9.98], [-6.63, 6.63, 10.01], [-6.63, 6.63, 13.12], [-4.42, 13.26, 13.12], [-4.42, 13.26, 16.24], [-6.63, 6.63, 16.24], [-6.62, 6.59, 19.4], [-4.45, 13.25, 19.46], [-4.38, 13.23, 22.69], [-6.45, 6.56, 22.63], [-11.05, 11.05, 6.94], [0.0, 0.0, 6.86], [-13.26, 8.85, 9.98], [-11.05, 11.05, 10.01], [-11.05, 11.05, 13.12], [0.0, 0.0, 13.12], [0.0, 0.0, 16.24], [-11.05, 11.05, 16.24], [-11.06, 11.05, 19.31], [-0.02, 0.02, 19.4], [-13.15, 8.92, 22.5], [-11.1, 11.13, 22.29], [2.21, 6.63, 6.94], [0.0, 4.42, 6.86], [0.0, 4.43, 9.98], [2.21, 6.63, 10.01], [2.21, 6.63, 13.12], [0.0, 4.42, 13.12], [0.0, 4.42, 16.24], [2.21, 6.63, 16.24], [2.22, 6.66, 19.39], [-0.0, 4.44, 19.4], [-0.02, 4.48, 22.51], [2.29, 6.86, 22.65], [-2.21, 2.21, 6.94], [0.0, 8.84, 6.86], [0.0, 8.85, 9.98], [-2.21, 2.21, 10.01], [-2.21, 2.21, 13.12], [0.0, 8.84, 13.12], [0.0, 8.84, 16.24], [-2.21, 2.21, 16.24], [-2.21, 2.23, 19.38], [0.03, 8.85, 19.29], [-0.08, 8.86, 22.28], [-2.32, 2.25, 22.81], [3.55, 8.37, 37.94], [-8.97, 10.94, 37.51], [-10.02, 8.21, 37.14], [-8.04, 15.84, 35.92], [-9.44, 12.93, 35.36], [-10.84, 10.0, 34.95], [4.39, 8.8, 33.72], [-9.91, 14.89, 33.06], [-9.24, 8.59, 32.92], [-8.74, 15.51, 30.44], [-8.07, 9.21, 30.29], [-10.88, 10.0, 29.73], [4.38, 8.79, 28.45], [2.89, 5.93, 28.0], [-10.03, 8.3, 27.52], [-8.03, 15.91, 26.22], [2.41, 7.69, 25.59], [-10.01, 10.43, 25.52], [-2.63, 3.06, 37.94], [2.52, 5.64, 37.51], [-11.79, 11.74, 37.14], [-0.97, 1.69, 35.92], [2.06, 7.62, 35.36], [0.65, 4.7, 34.95], [-1.79, 3.5, 33.72], [1.58, 9.59, 33.06], [-11.01, 12.13, 32.92], [-1.67, 1.37, 30.44], [-9.84, 12.75, 30.29], [0.57, 4.68, 29.61], [-1.9, 3.45, 28.33], [1.2, 9.39, 27.92], [-11.71, 11.68, 27.52], [-0.85, 1.59, 26.22], [-3.56, 2.46, 25.62], [1.38, 4.95, 25.56], [-4.4, 6.6, 37.94], [0.75, 9.17, 37.51], [-0.3, 6.44, 37.14], [-2.74, 5.23, 35.92], [0.29, 11.16, 35.36], [-1.12, 8.24, 34.95], [-3.56, 7.03, 33.72], [-4.61, 4.29, 33.06], [0.49, 6.82, 32.92], [-3.44, 4.9, 30.44], [1.65, 7.44, 30.29], [-1.17, 8.26, 29.57], [-3.64, 7.02, 28.34], [-4.98, 4.14, 27.94], [-0.28, 6.47, 27.44], [-2.73, 5.27, 26.13], [-5.6, 6.2, 25.57], [-0.39, 8.61, 25.47], [-6.17, 10.14, 37.94], [-5.44, 3.87, 37.51], [-2.07, 9.98, 37.14], [-4.51, 8.77, 35.92], [-5.9, 5.85, 35.36], [-2.89, 11.77, 34.95], [-5.33, 10.57, 33.72], [-6.37, 7.82, 33.06], [-1.28, 10.36, 32.92], [-5.2, 8.44, 30.44], [-0.12, 10.98, 30.29], [-2.91, 11.81, 29.59], [-5.34, 10.52, 28.38], [-6.74, 7.7, 27.91], [-1.97, 10.12, 27.41], [-4.4, 8.86, 26.13], [-7.16, 9.82, 25.62], [-1.97, 12.23, 25.41], [-7.94, 13.67, 37.94], [-7.21, 7.41, 37.51], [-3.83, 13.51, 37.14], [-6.28, 12.3, 35.92], [-7.67, 9.39, 35.36], [-9.08, 6.47, 34.95], [-7.1, 14.11, 33.72], [-8.14, 11.36, 33.06], [-7.47, 5.05, 32.92], [-6.97, 11.97, 30.44], [-6.3, 5.67, 30.29], [-9.09, 6.47, 29.59], [-7.18, 14.14, 28.43], [-8.51, 11.12, 28.03], [-3.63, 13.65, 27.39], [-6.12, 12.45, 26.31], [-8.99, 13.14, 26.05], [-8.41, 7.07, 25.48]], "relaxed_positions_A": [[-6.63, 11.05, 6.94], [-8.84, 8.84, 6.86], [-8.84, 8.85, 9.98], [-6.63, 11.05, 10.01], [-6.63, 11.05, 13.12], [-8.84, 8.84, 13.12], [-8.84, 8.84, 16.24], [-6.63, 11.05, 16.24], [-6.63, 11.02, 19.43], [-8.83, 8.83, 19.38], [-8.98, 8.77, 22.47], [-6.71, 10.86, 22.81], [-6.63, 15.47, 6.94], [-8.84, 13.27, 6.86], [-8.84, 13.27, 9.98], [-6.63, 15.47, 10.01], [-6.63, 15.47, 13.12], [-8.84, 13.26, 13.12], [-8.84, 13.26, 16.24], [-6.63, 15.47, 16.24], [-6.63, 15.46, 19.38], [-8.84, 13.26, 19.36], [-8.88, 13.27, 22.39], [-6.66, 15.4, 22.45], [-2.21, 6.63, 6.94], [-4.42, 4.42, 6.86], [-4.42, 4.43, 9.98], [-2.21, 6.63, 10.01], [-2.21, 6.63, 13.12], [-4.42, 4.42, 13.12], [-4.42, 4.42, 16.24], [-2.21, 6.63, 16.24], [-2.22, 6.64, 19.34], [-4.42, 4.4, 19.31], [-4.43, 4.39, 22.36], [-2.21, 6.62, 22.38], [-2.21, 11.05, 6.94], [-4.42, 8.84, 6.86], [-4.42, 8.85, 9.98], [-2.21, 11.05, 10.01], [-2.21, 11.05, 13.12], [-4.42, 8.84, 13.12], [-4.42, 8.84, 16.24], [-2.21, 11.05, 16.24], [-2.25, 11.05, 19.29], [-4.46, 8.82, 19.36], [-4.34, 8.81, 22.49], [-2.27, 11.01, 22.24], [-6.63, 6.63, 6.94], [-4.42, 13.27, 6.86], [-4.42, 13.27, 9.98], [-6.63, 6.63, 10.01], [-6.63, 6.63, 13.12], [-4.42, 13.26, 13.12], [-4.42, 13.26, 16.24], [-6.63, 6.63, 16.24], [-6.63, 6.6, 19.41], [-4.45, 13.25, 19.45], [-4.4, 13.23, 22.71], [-6.47, 6.57, 22.6], [-11.05, 11.05, 6.94], [0.0, 0.0, 6.86], [-13.26, 8.85, 9.98], [-11.05, 11.05, 10.01], [-11.05, 11.05, 13.12], [0.0, 0.0, 13.12], [0.0, 0.0, 16.24], [-11.05, 11.05, 16.24], [-11.07, 11.05, 19.31], [-0.02, 0.02, 19.4], [-13.17, 8.93, 22.53], [-11.11, 11.14, 22.28], [2.21, 6.63, 6.94], [0.0, 4.42, 6.86], [0.0, 4.43, 9.98], [2.21, 6.63, 10.01], [2.21, 6.63, 13.12], [0.0, 4.42, 13.12], [0.0, 4.42, 16.24], [2.21, 6.63, 16.24], [2.22, 6.66, 19.4], [-0.0, 4.45, 19.39], [-0.04, 4.48, 22.54], [2.28, 6.86, 22.63], [-2.21, 2.21, 6.94], [0.0, 8.84, 6.86], [0.0, 8.85, 9.98], [-2.21, 2.21, 10.01], [-2.21, 2.21, 13.12], [0.0, 8.84, 13.12], [0.0, 8.84, 16.24], [-2.21, 2.21, 16.24], [-2.21, 2.23, 19.39], [0.02, 8.85, 19.29], [-0.08, 8.86, 22.3], [-2.33, 2.26, 22.77], [3.61, 8.38, 37.94], [-8.92, 10.96, 37.52], [-9.97, 8.22, 37.14], [-7.99, 15.85, 35.92], [-9.38, 12.94, 35.37], [-10.79, 10.02, 34.95], [4.45, 8.82, 33.73], [-9.86, 14.91, 33.07], [-9.18, 8.6, 32.93], [-8.69, 15.52, 30.44], [-8.02, 9.22, 30.3], [-10.82, 10.02, 29.73], [4.45, 8.82, 28.46], [2.93, 5.91, 28.0], [-10.04, 8.25, 27.55], [-8.01, 15.89, 26.25], [2.45, 7.69, 25.64], [-10.03, 10.4, 25.53], [-2.58, 3.08, 37.94], [2.57, 5.65, 37.52], [-11.74, 11.76, 37.14], [-0.92, 1.71, 35.92], [2.11, 7.64, 35.37], [0.7, 4.71, 34.95], [-1.74, 3.51, 33.73], [1.64, 9.6, 33.07], [-10.95, 12.14, 32.93], [-1.61, 1.38, 30.44], [-9.79, 12.76, 30.3], [0.62, 4.7, 29.62], [-1.79, 3.48, 28.32], [1.24, 9.4, 27.94], [-11.75, 11.66, 27.53], [-0.84, 1.58, 26.21], [-3.56, 2.48, 25.64], [1.38, 4.94, 25.57], [-4.35, 6.62, 37.94], [0.8, 9.19, 37.52], [-0.24, 6.45, 37.14], [-2.69, 5.24, 35.92], [0.34, 11.17, 35.37], [-1.07, 8.25, 34.95], [-3.51, 7.05, 33.73], [-4.55, 4.3, 33.07], [0.54, 6.84, 32.93], [-3.38, 4.92, 30.44], [1.71, 7.46, 30.3], [-1.11, 8.27, 29.6], [-3.54, 7.06, 28.35], [-4.94, 4.14, 27.94], [-0.32, 6.44, 27.45], [-2.73, 5.27, 26.15], [-5.57, 6.18, 25.61], [-0.37, 8.62, 25.5], [-6.12, 10.15, 37.94], [-5.38, 3.88, 37.52], [-2.01, 9.99, 37.14], [-4.45, 8.78, 35.92], [-5.85, 5.87, 35.37], [-2.83, 11.79, 34.95], [-5.28, 10.58, 33.73], [-6.32, 7.84, 33.07], [-1.23, 10.37, 32.93], [-5.15, 8.45, 30.44], [-0.06, 10.99, 30.3], [-2.86, 11.82, 29.61], [-5.26, 10.59, 28.38], [-6.72, 7.7, 27.92], [-2.04, 10.05, 27.45], [-4.4, 8.84, 26.15], [-7.17, 9.77, 25.63], [-1.98, 12.2, 25.45], [-7.89, 13.69, 37.94], [-7.15, 7.42, 37.52], [-3.78, 13.53, 37.14], [-6.22, 12.32, 35.92], [-7.61, 9.4, 35.37], [-9.02, 6.48, 34.95], [-7.04, 14.12, 33.73], [-8.09, 11.37, 33.07], [-7.42, 5.07, 32.93], [-6.92, 11.99, 30.44], [-6.25, 5.69, 30.3], [-9.03, 6.47, 29.62], [-7.07, 14.15, 28.44], [-8.47, 11.13, 28.02], [-3.72, 13.59, 27.41], [-6.16, 12.44, 26.27], [-9.01, 13.14, 26.02], [-8.41, 7.02, 25.51]], "largest_force_eV_per_A": 0.06}, "run_times": ["structure search with the learned potential PET-MAD and D3 (186 atoms): 144 s on 16 vCPUs (AMD EPYC).", "r²SCAN+rVV10 potentials and edges of a bulk crystal in our DFT code (2 atoms): 7 s on 16 vCPUs (Intel Xeon).", "HSE06 band edges of a bulk crystal in our DFT code (2 atoms): 6 s on 16 vCPUs (AMD EPYC).", "r²SCAN+rVV10 relaxation of a slab in our DFT code, 3 runs (90 to 186 atoms): 93 to 1,133 s each on 16 vCPUs (AMD EPYC).", "r²SCAN+rVV10 single point of a slab in our DFT code (186 atoms): 343 s on 60 vCPUs (AMD EPYC).", "r²SCAN+rVV10 single point of a slab in our DFT code, 2 runs (90 to 96 atoms): 83 to 214 s each on 16 vCPUs (AMD EPYC, Intel Xeon)."]}